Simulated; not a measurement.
{"property": "segregation of a dopant, solute or vacancy to a planar fault", "host": "W", "host_structure": "bcc", "fault": "top of the slip by 1/2[1 1 -1] on (1 1 2)", "guest": "Os on a site of W", "series": ["Guests on sites of W at the top of the slip by 1/2[1 1 -1] on (1 1 2) in bcc W"], "definition": "A segregation energy is that of the cell with the guest at a site, less that with it at the reference, 11.1 Å from the fault's middle. A negative one means that the fault binds the guest. The crystal has slipped by 0.43 of the vector, where its energy is highest, so a negative one lowers the barrier to slip.", "method": "r²SCAN, with plane waves and PAW, in a fixed periodic cell of 102 sites, in which the faults lie 22 Å apart and the guest 9.0 Å from its images. The learned potential PET-MAD, which knows no charge, relaxed 15 starts, with the guest or its neighbours pushed off each site. r²SCAN relaxed every atom, from each ideal site, keeping each start's symmetry, with each atomic plane's centre held sideways. The plane waves faded out smoothly about a cutoff of 540 eV, with Gaussian smearing of 0.2 eV, and energies are taken to zero width. It was relaxed on 4×4×1 k-points, and its energy is on 7×7×2. The DFT code's search for lower electronic states ran on each final structure, on the coarser mesh, and included magnetic ones. PBEsol and RPBE repeated the main sites as single points on r²SCAN's structures, at 330 and 330 eV. The structures were scaled by 0.995 for PBEsol and 1.009 for RPBE, which brings the pure host to that functional's own volume. There is no spin–orbit coupling, and no vibration or temperature. Neighbours are listed out to 3.35 Å, or to 1.22 times the nearest one's distance if that is more.", "known_errors": "These segregation energies haven't been checked against measurements. Wider or longer cells, or denser k-meshes, moved the energies of ten substitutional solutes in nonmagnetic elemental metals by 0.005 eV (5%) on average, and at most by 0.02. Larger cells weren't tried in compounds. A search with three times the starts and no symmetry changed one of 13 cases drawn at random, none of them an interstitial, by over 0.01 eV. That was Ni in TiN, by 0.06, which can leave its site in several directions. A metal's expansion is an estimate, corrected by the finer mesh's stress and a guessed stiffness, and can differ by 0.05 Å from its relaxed structure's.", "segregation_energy_on_the_site_nearest_the_fault's_middle_eV": {"r2SCAN": -0.883, "PBEsol": -0.871, "RPBE": -0.854}, "agreement": "The methods agree on the sign. They span 0.029, or 3% of their mean size.", "sites": [{"height_ang": -0.75, "segregation_energy_eV": {"r2SCAN": -0.883, "PBEsol": -0.871, "RPBE": -0.854}, "r2SCAN": {"without_the_guest": {"neighbours_ang": "2 W at 2.713, 5 W at 2.743, 1 W at 2.869, 3 W at 3.168", "bader_charge_e": -0.03}, "neighbours_ang": "2 W at 2.648, 3 W at 2.701, 1 W at 2.707, 1 W at 2.750, 1 W at 2.915, 1 W at 3.099, 2 W at 3.109", "move_off_the_site_ang": 0.1, "bader_charge_e": -1.12, "segregation_on_the_coarser_mesh_eV": -0.914}}, {"height_ang": -2.04, "segregation_energy_eV": {"r2SCAN": -0.548, "PBEsol": -0.534, "RPBE": -0.522}, "r2SCAN": {"without_the_guest": {"neighbours_ang": "1 W at 2.736, 4 W at 2.743, 2 W at 2.747, 1 W at 2.869, 1 W at 3.162, 4 W at 3.169", "bader_charge_e": 0.03}, "neighbours_ang": "1 W at 2.683, 1 W at 2.720, 2 W at 2.729, 1 W at 2.765, 2 W at 2.772, 1 W at 2.866, 1 W at 3.117, 2 W at 3.127, 1 W at 3.170, 1 W at 3.175", "move_off_the_site_ang": 0.06, "bader_charge_e": -1.11, "segregation_on_the_coarser_mesh_eV": -0.565}}, {"height_ang": -3.34, "segregation_energy_eV": {"r2SCAN": -0.234}, "r2SCAN": {"without_the_guest": {"neighbours_ang": "1 W at 2.732, 2 W at 2.738, 5 W at 2.745, 1 W at 3.158, 2 W at 3.163, 3 W at 3.170", "bader_charge_e": 0.01}, "neighbours_ang": "3 W at 2.740, 2 W at 2.745, 2 W at 2.750, 1 W at 2.757, 1 W at 3.135, 4 W at 3.148, 1 W at 3.150", "move_off_the_site_ang": 0.01, "bader_charge_e": -1.13, "segregation_on_the_coarser_mesh_eV": -0.237}}, {"height_ang": -9.8, "segregation_energy_eV": {"r2SCAN": 0.012}, "r2SCAN": {"without_the_guest": {"neighbours_ang": "8 W at 2.744, 6 W at 3.169", "bader_charge_e": 0.0}, "neighbours_ang": "8 W at 2.750, 3 W at 3.149, 3 W at 3.152", "move_off_the_site_ang": 0.0, "bader_charge_e": -1.16, "segregation_on_the_coarser_mesh_eV": 0.018}}, {"height_ang": -11.09, "role": "the reference", "stands_at_eV": 0.0, "r2SCAN": {"without_the_guest": {"neighbours_ang": "8 W at 2.744, 6 W at 3.169", "bader_charge_e": 0.0}, "neighbours_ang": "8 W at 2.750, 6 W at 3.150", "move_off_the_site_ang": 0.0, "bader_charge_e": -1.16}}], "relaxation_volume_at_the_reference_from_the_cell's_pressure_r2SCAN_ang3": -1.6, "clean_fault_r2SCAN": {"energy_mJ_per_m2": 2019, "expansion_along_the_normal_ang": 0.19, "volume_for_each_site_ang3": 16.05}, "perfect_crystal_r2SCAN": {"space_group": "Im-3m (229)", "unstrained_cell_to_which_the_indices_refer": {"a_ang": 3.169, "b_ang": 3.169, "c_ang": 3.169, "alpha": 90.0, "beta": 90.0, "gamma": 90.0}, "bulk_modulus_at_fixed_shape_and_sites_GPa": 319}, "structures_r2SCAN": {"about": "The atoms are those nearest the guest, in Å from it, with z along the fault's normal.", "cell_ang": [[0.0, -8.963, 0.0], [8.233, 4.482, 0.0], [0.65, -2.241, 22.181]], "at_a_height_of_-0.75_ang": ["Os 0.000 0.000 0.000", "W 0.888 -0.002 -2.493", "W 2.647 -0.004 0.119", "W -0.305 2.176 1.569", "W -0.304 -2.180 1.566", "W -0.935 2.242 -1.184", "W -0.934 -2.247 -1.185", "W -2.748 -0.004 0.115", "W 0.636 -0.003 2.845", "W -1.851 -0.003 -2.486", "W 1.800 2.239 -1.183", "W 1.800 -2.244 -1.182", "W -2.130 -0.003 2.919", "W 2.464 2.264 1.615", "W 2.467 -2.272 1.616", "W -3.030 2.224 1.607", "W -3.033 -2.230 1.607", "W -0.025 2.237 -3.762", "W -0.024 -2.243 -3.762", "W 3.625 -0.003 -2.474", "W 3.369 -0.003 2.880", "W -3.685 2.243 -1.179", "W -3.684 -2.250 -1.179", "W -0.014 -4.485 0.119", "W -1.201 2.233 4.176", "W -1.200 -2.239 4.174", "W 1.535 2.235 4.178", "W 1.534 -2.240 4.178"], "at_the_reference": ["Os 0.000 0.000 0.000", "W 0.917 0.000 -2.592", "W -0.917 0.000 2.592", "W 0.913 -2.247 1.296", "W -0.913 2.247 -1.296", "W 0.913 2.246 1.296", "W -0.913 -2.246 -1.296", "W 2.752 0.000 0.000", "W -2.752 0.000 0.000", "W 1.818 0.000 2.569", "W -1.818 0.000 -2.569", "W 1.821 -2.227 -1.285", "W -1.821 2.227 1.285", "W 1.821 2.228 -1.285", "W -1.821 -2.228 1.285", "W 3.653 -2.239 1.291", "W -3.653 2.239 -1.291", "W 3.652 2.239 1.291", "W -3.652 -2.239 -1.291", "W 0.000 -2.238 -3.875", "W -3.655 0.000 2.582", "W 3.655 0.000 -2.582", "W 0.000 2.238 3.875", "W 0.000 2.238 -3.875", "W 0.000 -2.238 3.875", "W 0.000 4.482 0.000"]}, "run_times": ["r²SCAN relaxation of the perfect crystal, in the DFT code (1 atoms): 11 s on 8 vCPUs (AMD EPYC).", "r²SCAN single points of the perfect crystal, in the DFT code (17 atoms): 306 s on 8 vCPUs (AMD EPYC).", "r²SCAN relaxations and single points along a slip, in the DFT code, 2 runs (17 atoms): 165 to 1,400 s each on 16 vCPUs (AMD EPYC).", "a search of a guest's sites and forms on the learned potential PET-MAD (102 atoms): 34 s on 16 vCPUs (AMD EPYC).", "r²SCAN runs of the wide cell without a guest, in the DFT code, 2 runs (102 atoms): 288 to 457 s each on 16 vCPUs (AMD EPYC, AMD EPYC 9755).", "r²SCAN relaxation and single point of a guest at one site, in the DFT code, 5 runs (102 atoms): 2,275 to 4,556 s each on 16 vCPUs (AMD EPYC, AMD EPYC 9755, Intel Xeon 6975P-C, Intel Xeon Platinum 8488C).", "PBEsol search for the perfect crystal's volume, in the DFT code (1 atoms): 5 s on 8 vCPUs (AMD EPYC).", "PBEsol single points on r²SCAN's structures, in the DFT code, 3 runs (102 atoms): 496 to 789 s each on 16 vCPUs (AMD EPYC, Intel Xeon).", "RPBE search for the perfect crystal's volume, in the DFT code (1 atoms): 5 s on 8 vCPUs (AMD EPYC).", "RPBE single points on r²SCAN's structures, in the DFT code, 3 runs (102 atoms): 546 to 721 s each on 16 vCPUs (AMD EPYC 9755, Intel Xeon, Intel Xeon 6975P-C)."]}